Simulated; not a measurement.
{"formula": "Hf4NiPt3", "space_group": "Pm", "property": "orbital make-up of the electronic states", "method": {"name": "r²SCAN, with Löwdin's projections of the states", "program": "our DFT code", "known_error": "In our tests on 61 crystals, our DFT code and VASP agreed within 0.05 eV on a centre and 1 point on a share nine times in ten, but another choice of orbitals often changes a share by 10 to 60% of itself, and typically moves a centre by 0.1 eV, or by 0.3 for an early metal's d and 0.7 for a metal's p."}, "notes": ["Our DFT code projects the states on free atoms' orbitals, made orthogonal by Löwdin's method, and our own script averages over energy, so counts and shares are approximate.", "A shell's centre is the mean energy of the middle 80% of its filled states, over all its element's atoms, and its marks are the means around their 10% and 90% points. Its count includes its share of the bonds, so a formally empty shell has one too.", "Energies are from the Fermi level, and states are counted down to −12 eV, or −17 for Hf 5d. A shell may have gaps between its marks, so its centre is a mean and needn't be a level. Weight in a distant band can pull a mark far out, and the centre too.", "Densities of states are of both spins, and are converged to about 5%, except beside narrow peaks and in dips. Those at the Fermi level are averaged over about 0.1 eV, so beside a steep edge they take in its tail.", "The rest of the states lies in shells that aren't named, such as most elements' outer s, or in no orbital, as between the atoms. Most metals' empty p shells aren't projected on, so their neighbours' counts and shares take in part of that weight.", "These states are calculated without spin–orbit coupling, which would split Hf 5d and Pt 5d."], "structure": {"cell": {"a": 5.378, "b": 4.294, "c": 6.258, "beta": 90.55}, "sites": [["Hf", "1a", 0, 0, 0], ["Hf", "1a", 0.2245, 0, 0.5085], ["Hf", "1b", 0.5067, 0.5, 0.8508], ["Hf", "1b", 0.7126, 0.5, 0.3629], ["Ni", "1a", 0.699, 0, 0.637], ["Pt", "1a", 0.5241, 0, 0.1317], ["Pt", "1b", 0.0075, 0.5, 0.7205], ["Pt", "1b", 0.1966, 0.5, 0.2269]], "relaxed_in": "r²SCAN", "starting_structure": "a guess, made by putting other elements into another crystal's structure, and relaxing or resizing it with learned potentials"}, "values": {"filled_shells": {"Hf 5d": {"electrons_per_atom": 3.0, "centre_eV": -2.83, "lower_mark_eV": -5.7, "upper_mark_eV": -0.3}, "Ni 3d": {"electrons_per_atom": 8.8, "centre_eV": -2.17, "lower_mark_eV": -3.3, "upper_mark_eV": -1.5}, "Pt 5d": {"electrons_per_atom": 8.8, "centre_eV": -4.35, "lower_mark_eV": -5.7, "upper_mark_eV": -2.6}}, "states_at_the_fermi_level_per_eV_per_atom": 0.64, "mean_states_per_eV_per_atom_in_ranges_from_the_fermi_level": {"−1.5 to 0 eV": 0.59, "−0.3 to 0 eV": 0.68, "0 to 0.3 eV": 0.6, "0 to 1.5 eV": 0.67}, "shares_at_the_fermi_level_percent": {"Hf 5d": 62, "Pt 5d": 7, "Ni 3d": 6, "the rest": 26}, "states_at_the_fermi_level_per_eV_per_atom_of_its_element": {"Hf 5d": 0.79, "Ni 3d": 0.3, "Pt 5d": 0.11}}, "ground_state": {"method": "r²SCAN", "program": "our DFT code", "energy_above_hull_meV_per_atom": 29, "magnetic_order": "none"}, "notes_on_the_results": {"notes": ["Within 1.5 eV of the Fermi level the density of states, per eV and atom and averaged over about 0.1 eV, is highest (1.01) at +1.35 eV. Within 1.5 eV of the Fermi level it is lowest (0.44) at +0.95 eV."]}, "run_times": {"this_property": ["Our DFT code, r²SCAN single point with density of states (8 atoms, 336 k-points, 1,980-point k-mesh for the density of states): 87 s on 16 vCPUs (AMD EPYC)."]}}